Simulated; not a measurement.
{"material": "Pnma SrSnO₃(010) on R-3m CuCrO₂(1-102)", "family": "junctions of semiconductors and insulators", "design": {"substrate": "CuCrO2", "film": "SrSnO3", "fit": 1}, "method": "One abrupt interface between two stoichiometric slabs in vacuum, at 0 K, with the film strained to the substrate. Indices are on the axes of each space group's standard setting. Each crystal was relaxed beforehand in r²SCAN+rVV10 in VASP. The learned potential PET-MAD ranked its faces and endings, and with D3 chose the arrangement, and but for magnetic metals and some other magnets set the film's thinning and inner displacements and each slab's far face, which DFT holds as they are. r²SCAN+rVV10 in our DFT code (PAW, 480 eV, dipole correction) relaxed up to 6 Å on each side of the interface, and the same atoms of each slab alone, for up to three pairs of endings. The values are those of the pair with the highest work of separation less the cost of its two cuts, which is the potential's less what the bare slabs gain in DFT. Band edges are those of the unstrained bulk crystals in HSE06, plus any spin–orbit shift from r²SCAN in VASP, lined up by the atoms' potentials in each slab's middle, and followed to the interface along any field there.", "check_against_measurements": {"summary": "The valence offsets were compared with published measurements on 103 pairs, whatever face was measured, and the conduction offsets on 40, many of them derived from measured gaps. They were 0.91 and 0.93 eV off (root mean square). Half of the valence offsets were within 0.38 eV, but 19 missed by over 1 eV, and the worst by 3.9 eV. Sorted afterwards, those with a face that is said to be made neutral by a partly filled plane, or with a warning of a field, did no better than predicting no change, and those with a gap of over 6 eV were about 1.2 eV off. The work and the dipole are unchecked. About a fifth of the library was added after this comparison: most of its magnets, ordered alloys and semimetals, every crystal of over 24 atoms, and those with Pr, Nd or a noble gas.", "properties": {"valence offset": {"bar": "missed, with a mean error in a change of 0.92 eV, against a bar of 0.35 and 1.76 for predicting no change", "least_change_taken_as_resolved": "0.95 eV"}, "conduction offset": {"bar": "missed, with a mean error in a change of 0.70 eV, against a bar of 0.35 and 1.42 for predicting no change", "least_change_taken_as_resolved": "0.95 eV"}}}, "warnings": ["HSE06 can miss a magnet's gap by over 1 eV. It makes those of iron(III)'s and chromium(III)'s oxides too wide, and those of manganese(II)'s compounds too narrow.", "Nothing tests how far the two crystals would react in time, or whether this interface could be grown. Other faces, endings or oxygen contents can give very different values."], "caution": "Some of these results are doubtful; see the notes after them.", "substrate": {"formula": "CuCrO2", "space_group": "R-3m", "lattice_lengths_A": [2.933, 2.933, 17.195], "face": "(1-102)", "cells_in_the_ending": 1, "outer_planes_before_relaxing": "O, CuCr at 0.5 Å, O at 1.0 Å, O at 2.4 Å", "on_the_relaxed_bare_face": "each element's outermost atom lies at a depth of 0.0 Å for O, 0.5 Å for Cr and 0.5 Å for Cu", "space_group_note": "The group is that without the spins. The cell was relaxed in a magnetic order of lower symmetry.", "hse06_gap_eV": 3.26, "r2scan_rvv10_gap_without_spin_orbit_coupling_eV": 1.89, "spin_orbit_coupling_included": false, "bare_ionisation_energy_eV": 5.76, "bare_electron_affinity_eV": 2.5}, "film": {"formula": "SrSnO3", "space_group": "Pnma", "lattice_lengths_A": [5.719, 8.081, 5.718], "face": "(010)", "cells_in_the_ending": 1, "outer_planes_before_relaxing": "Sn₂O₂, O₂ at 0.6 Å, Sr₂O₂ at 2.3 Å", "on_the_relaxed_bare_face": "each element's outermost atom lies at a depth of 0.0 Å for O, 0.1 Å for Sn and 2.0 Å for Sr", "note": "The lattice lengths are the unstrained crystal's, and the bare levels the strained film's.", "hse06_gap_eV": 3.57, "r2scan_rvv10_gap_without_spin_orbit_coupling_eV": 2.65, "spin_orbit_coupling_included": true, "bare_ionisation_energy_eV": 7.15, "bare_electron_affinity_eV": 3.57}, "fit": "1 cell of SrSnO₃(010) on 2 of CuCrO₂(1-102), with [001] along [11-20], in 35.4 Å² and 114 atoms; the film is strained by +4.2% and +3.9% in the plane and −2.3% along its normal", "values": {"valence_offset_eV": -1.89, "conduction_offset_eV": -1.58, "work_of_separation_J_per_m2": 2.23, "shortest_distance_across_A": 1.97, "interface_dipole_eV": -0.51, "alignment": "staggered (type II), with the lower conduction edge in SrSnO₃ and the higher valence edge in CuCrO₂"}, "standard_errors": {}, "definitions": {"valence_offset_eV": "The film's valence edge less the substrate's.", "conduction_offset_eV": "The film's conduction edge less the substrate's.", "work_of_separation_J_per_m2": "The energy to part the interface into two relaxed slabs, with the film still strained.", "shortest_distance_across_A": "The shortest distance between an atom of the substrate and one of the film.", "interface_dipole_eV": "How far joining raises the film's levels against the substrate's, from where a common vacuum level puts them."}, "search": ["the learned potential PET-MAD, with D3's dispersion, relaxed 32 placings of 2 pairs of endings, and has a work of separation of 2.00 J/m² for this one", "CuCrO₂ ends, before relaxing and in one cell of its face, in O, CuCr at 0.5 Å, O at 1.0 Å, O at 2.4 Å", "SrSnO₃ ends, before relaxing and in one cell of its face, in Sn₂O₂, O₂ at 0.6 Å, Sr₂O₂ at 2.3 Å", "the potential has no spin, and was given Ga in place of Cr"], "other_endings": ["in the same DFT with SrSnO₃ ending in Sr₂O₂, Sn₂O₂ at 1.9 Å, O₂ at 2.3 Å, which ranks 1.18 J/m² behind: valence offset −1.91 eV, conduction offset −1.60 eV, dipole −1.99 eV and work of separation 1.05 J/m², with a bare ionisation energy of 5.68 eV for SrSnO₃ and O–Cr nearest across (its joined cell's furthest atom, of O, moved 0.46 Å; less sure, for a field in a slab, next to no gap in the joined cell and states deep in a bare slab's gap)"], "bonding": "shortest distance across 1.97 Å (O–Cr, the film's atom first); contacts within 1.17 times their covalent radii and 0.7 Å of both atoms' shortest: O–Cr 5.6 per nm² at 1.97–2.04 Å, Sn–O 2.8 per nm² at 2.03 Å, Sn–Cu 2.8 per nm² at 2.69 Å", "magnetism": ["bulk CuCrO₂ is antiferromagnetic, with 2.8 µB on Cr, which came lowest from 4 collinear starts in VASP's r²SCAN before it was relaxed, though another nearly ties with it; longer and non-collinear orders weren't tried, and the real crystal's may differ", "in our DFT code's spheres, which differ from VASP's, its magnetic atoms nearest the interface have 2.3 µB on Cr, against 2.4 µB on Cr at the bare face; inside the slab they have 2.4 µB on Cr", "CuCrO₂'s cells are counted as magnetic ones, and its slab's moments needn't cancel", "CuCrO₂'s edges leave out spin–orbit coupling", "with spins started as in the bulk, the joined cell has 0.0 µB, and its parts 0.0"], "moments_of_the_structures_atoms_bohr_magnetons": [-0.01, 0.01, -2.32, -0.01, 0.01, 2.39, -0.01, 0.0, -0.0, 0.02, -2.4, -0.0, 0.0, 2.4, -0.02, 0.0, -0.0, 0.02, -2.4, -0.0, 0.0, 2.4, -0.02, 0.0, -0.0, 0.02, -2.39, -0.01, 0.0, 2.34, 0.0, 0.02, -0.01, 0.01, -2.32, -0.01, 0.01, 2.39, -0.01, 0.0, -0.0, 0.02, -2.4, -0.0, 0.0, 2.4, -0.02, 0.0, -0.0, 0.02, -2.4, -0.0, 0.0, 2.4, -0.02, 0.0, -0.0, 0.02, -2.39, -0.01, 0.0, 2.34, -0.01, -0.01, -0.0, 0.0, -0.0, -0.0, -0.0, 0.0, -0.0, -0.0, 0.0, 0.0, 0.0, 0.0, -0.0, -0.0, 0.0, -0.0, -0.0, -0.0, -0.0, -0.0, -0.0, 0.0, 0.0, 0.0, 0.0, 0.0, 0.0, -0.0, 0.0, 0.0, 0.0, 0.0, 0.0, 0.0, 0.0, 0.0, 0.0, 0.0, 0.0, 0.0, 0.0, 0.0, 0.0, 0.0, 0.01, 0.0, 0.01, 0.0, 0.0, 0.01], "structure": {"cell_A": [[5.938, 0.0, 0.0], [0.0, 5.962, 0.0], [0.0, 0.0, 51.2]], "symbols": "O Cu Cr O O Cr Cu O O Cu Cr O O Cr Cu O O Cu Cr O O Cr Cu O O Cu Cr O O Cr Cu O O Cu Cr O O Cr Cu O O Cu Cr O O Cr Cu O O Cu Cr O O Cr Cu O O Cu Cr O O Cr Cu O Sr Sr O O O O Sn Sn O O Sr Sr O O O O Sn Sn O O Sr Sr O O O O Sn Sn O O Sr Sr O O O O Sn Sn O O Sr Sr O O O O Sn Sn O O", "substrate_atoms": 64, "positions_from_the_learned_potential_A": [[0.0, 3.9, 6.76], [0.0, 5.67, 7.33], [1.49, 2.9, 7.35], [5.94, 1.53, 7.72], [1.49, 3.15, 9.26], [5.94, 1.93, 9.7], [1.49, 4.93, 9.76], [1.48, 0.74, 10.24], [0.0, 2.41, 11.65], [0.0, 4.18, 12.16], [1.48, 1.2, 12.16], [0.0, 5.95, 12.68], [1.48, 1.72, 14.08], [0.0, 0.5, 14.59], [1.48, 3.48, 14.59], [1.48, 5.25, 15.11], [0.0, 1.02, 16.51], [0.0, 2.79, 17.03], [1.48, 5.77, 17.03], [0.0, 4.55, 17.54], [1.48, 0.32, 18.94], [0.0, 5.07, 19.46], [1.48, 2.09, 19.46], [1.48, 3.86, 19.96], [0.01, 5.54, 21.37], [0.0, 1.35, 21.89], [1.49, 4.29, 21.9], [5.94, 3.12, 22.39], [1.49, 4.82, 23.83], [0.04, 3.57, 24.43], [1.5, 0.64, 24.19], [1.49, 2.36, 24.65], [2.97, 3.9, 6.76], [2.97, 5.67, 7.33], [4.46, 2.9, 7.35], [2.97, 1.53, 7.72], [4.45, 3.15, 9.26], [2.97, 1.93, 9.7], [4.46, 4.93, 9.76], [4.45, 0.74, 10.24], [2.97, 2.41, 11.65], [2.97, 4.18, 12.16], [4.45, 1.2, 12.16], [2.97, 5.95, 12.68], [4.45, 1.72, 14.08], [2.97, 0.5, 14.59], [4.45, 3.48, 14.59], [4.45, 5.25, 15.11], [2.97, 1.02, 16.51], [2.97, 2.79, 17.03], [4.45, 5.77, 17.03], [2.97, 4.55, 17.54], [4.45, 0.32, 18.94], [2.97, 5.07, 19.46], [4.45, 2.09, 19.46], [4.45, 3.86, 19.96], [2.97, 5.54, 21.37], [2.97, 1.35, 21.88], [4.45, 4.3, 21.92], [2.97, 3.12, 22.39], [4.44, 4.74, 23.82], [2.93, 3.58, 24.44], [4.45, 0.58, 24.15], [4.44, 2.33, 24.77], [1.34, 2.78, 44.2], [4.58, 5.76, 44.2], [1.08, 5.35, 44.44], [4.84, 2.37, 44.44], [2.75, 1.24, 42.75], [3.16, 4.22, 42.75], [1.49, 5.53, 42.49], [4.43, 2.55, 42.49], [0.18, 3.83, 42.16], [5.74, 0.85, 42.16], [1.45, 2.34, 40.47], [4.47, 5.32, 40.47], [1.93, 5.63, 40.51], [3.99, 2.65, 40.51], [5.76, 0.87, 38.83], [0.15, 3.85, 38.83], [4.44, 2.52, 38.54], [1.47, 5.5, 38.54], [3.12, 4.18, 38.26], [2.79, 1.2, 38.25], [1.5, 2.7, 36.57], [4.42, 5.68, 36.57], [1.03, 5.39, 36.57], [4.88, 2.41, 36.57], [2.79, 1.2, 34.89], [3.12, 4.18, 34.88], [1.47, 5.5, 34.6], [4.44, 2.52, 34.6], [0.16, 3.85, 34.31], [5.76, 0.87, 34.31], [1.45, 2.35, 32.62], [4.47, 5.33, 32.62], [1.91, 5.62, 32.62], [4.0, 2.64, 32.62], [5.81, 0.91, 30.69], [0.14, 3.87, 30.97], [4.42, 2.54, 30.66], [1.51, 5.46, 30.65], [3.13, 4.18, 30.51], [2.84, 1.17, 30.33], [1.41, 2.55, 28.7], [4.49, 5.49, 28.71], [1.25, 5.09, 28.66], [4.72, 2.95, 28.67], [2.96, 1.02, 27.2], [2.97, 4.08, 26.35], [1.46, 5.6, 26.73], [4.44, 2.42, 26.8], [5.93, 4.11, 26.27], [5.93, 1.04, 27.1]], "relaxed_positions_A": [[0.0, 3.9, 6.76], [0.0, 5.67, 7.33], [1.49, 2.9, 7.35], [5.94, 1.53, 7.72], [1.49, 3.15, 9.26], [5.94, 1.93, 9.7], [1.49, 4.93, 9.76], [1.48, 0.74, 10.24], [0.0, 2.41, 11.65], [0.0, 4.18, 12.16], [1.48, 1.2, 12.16], [0.0, 5.95, 12.68], [1.48, 1.72, 14.08], [0.0, 0.5, 14.59], [1.48, 3.48, 14.59], [1.48, 5.25, 15.11], [0.0, 1.02, 16.51], [0.0, 2.79, 17.03], [1.48, 5.77, 17.03], [0.0, 4.55, 17.54], [1.48, 0.32, 18.94], [0.0, 5.07, 19.46], [1.48, 2.09, 19.46], [1.49, 3.86, 19.97], [0.0, 5.56, 21.38], [-0.0, 1.37, 21.87], [1.48, 4.34, 21.89], [5.93, 3.13, 22.38], [1.48, 4.82, 23.85], [0.03, 3.58, 24.35], [1.49, 0.65, 24.19], [1.49, 2.37, 24.65], [2.97, 3.9, 6.76], [2.97, 5.67, 7.33], [4.46, 2.9, 7.35], [2.97, 1.53, 7.72], [4.45, 3.15, 9.26], [2.97, 1.93, 9.7], [4.46, 4.93, 9.76], [4.45, 0.74, 10.24], [2.97, 2.41, 11.65], [2.97, 4.18, 12.16], [4.45, 1.2, 12.16], [2.97, 5.95, 12.68], [4.45, 1.72, 14.08], [2.97, 0.5, 14.59], [4.45, 3.48, 14.59], [4.45, 5.25, 15.11], [2.97, 1.02, 16.51], [2.97, 2.79, 17.03], [4.45, 5.77, 17.03], [2.97, 4.55, 17.54], [4.45, 0.32, 18.94], [2.97, 5.07, 19.46], [4.45, 2.09, 19.46], [4.45, 3.86, 19.96], [2.96, 5.56, 21.38], [2.97, 1.37, 21.88], [4.45, 4.34, 21.89], [2.97, 3.14, 22.4], [4.45, 4.79, 23.81], [2.94, 3.58, 24.36], [4.45, 0.61, 24.12], [4.45, 2.35, 24.74], [1.34, 2.79, 44.15], [4.58, 5.77, 44.16], [1.08, 5.36, 44.4], [4.84, 2.38, 44.4], [2.76, 1.25, 42.7], [3.16, 4.23, 42.7], [1.49, 5.54, 42.44], [4.43, 2.55, 42.44], [0.18, 3.84, 42.11], [5.74, 0.86, 42.11], [1.45, 2.34, 40.42], [4.47, 5.32, 40.42], [1.93, 5.64, 40.46], [3.99, 2.65, 40.46], [5.76, 0.87, 38.78], [0.16, 3.86, 38.78], [4.45, 2.53, 38.49], [1.48, 5.51, 38.49], [3.12, 4.18, 38.21], [2.8, 1.2, 38.21], [1.5, 2.71, 36.52], [4.42, 5.69, 36.52], [1.04, 5.4, 36.52], [4.89, 2.42, 36.52], [2.8, 1.2, 34.84], [3.12, 4.18, 34.83], [1.47, 5.51, 34.55], [4.45, 2.53, 34.55], [0.16, 3.86, 34.26], [5.76, 0.88, 34.26], [1.45, 2.36, 32.57], [4.47, 5.33, 32.58], [1.92, 5.63, 32.58], [4.0, 2.64, 32.57], [5.8, 0.91, 30.69], [0.14, 3.88, 30.95], [4.42, 2.54, 30.61], [1.51, 5.47, 30.6], [3.14, 4.2, 30.48], [2.82, 1.19, 30.31], [1.42, 2.57, 28.6], [4.49, 5.49, 28.64], [1.24, 5.1, 28.62], [4.73, 2.95, 28.65], [2.97, 1.03, 27.18], [2.96, 4.05, 26.35], [1.47, 5.6, 26.68], [4.44, 2.43, 26.76], [5.94, 4.08, 26.25], [5.93, 1.04, 27.08]], "largest_force_eV_per_A": 0.047}, "notes_on_the_results": {"warnings": ["The slab of SrSnO₃ carries a field, by which its levels are put 0.19 eV lower at the interface than in its middle. The values are less sure for that.", "Alone, the slab of SrSnO₃ has states deep in its gap, as a face that isn't fully reconstructed does. Its bare levels, the dipole and the work may therefore be far from a real surface's, and so may the line-up where the crystals hardly bond."]}, "run_times": ["structure search with the learned potential PET-MAD and D3 (114 atoms): 245 s on 16 vCPUs (AMD EPYC).", "r²SCAN+rVV10 potentials and edges of a bulk crystal in our DFT code, 2 runs (8 to 20 atoms): 12 to 15 s each on 16 vCPUs (AMD EPYC).", "HSE06 band edges of a bulk crystal in our DFT code (8 atoms): 13 s on 16 vCPUs (AMD EPYC).", "HSE06 band edges of a bulk crystal in our DFT code (20 atoms): 12 s on 60 vCPUs (AMD EPYC).", "r²SCAN+rVV10 relaxation of a slab in our DFT code, 5 runs (50 to 114 atoms): 69 to 2,927 s each on 16 vCPUs (AMD EPYC, Intel Xeon).", "r²SCAN+rVV10 single point of a slab in our DFT code, 5 runs (50 to 114 atoms): 25 to 496 s each on 16 vCPUs (AMD EPYC, Intel Xeon)."]}